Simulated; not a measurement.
{"reaction": "Ru(EtCp)(dmpd) + Si(NH2)4 → Ru(NHSi(NH2)3)(EtCp) + Hdmpd", "site": "Si(NH2)4 stands for an amino group. The surface is silicon nitride.", "what": "Exchange. It breaks Ru–C and H–N, and makes Ru–N and H–C.", "abbreviations": {"dmpd": "2,4-dimethylpentadienyl, C7H11", "Hdmpd": "2,4-dimethyl-1,3-pentadiene, C7H12", "EtCp": "ethylcyclopentadienyl, C7H9"}, "about": "In area-selective deposition, unwanted growth often starts at a few sites or flaws of the surface that should stay bare. This is one first reaction at such a site, of a precursor, a fragment of one, an inhibitor, a co-reactant or a by-product. The second reactant is a small molecule that stands for one site of a surface, and its other groups only cap the bonds that would go on into the solid. It's free in the gas, so it lacks the solid's stiffness, crowding and neighbouring sites, and a cap that bends round and binds can set a value or a trend. Each molecule is taken as a monomer, though some dimerise, as many of Al's do. The entropies and rates are those of two free molecules, so they don't give a chance of sticking to a surface. The reaction was listed by rule, so the same pair may react faster in another way, and its molecules may never have been made. A complex may be held by a cap, and needn't be the lowest. Formulas show which atoms were joined at the start, and no multiple bonds.", "method": {"program": "PySCF 2.15.1, in Gaussian basis sets with density fitting. Elements beyond Kr have scalar-relativistic core potentials, and lighter ones no relativity.", "search": "The learned potential OrbMol-v2 searched each molecule's shapes, conformers and spins. It sought the path from random guesses with the bonds half made, and by drawing the free molecules together, and followed each saddle down on both sides. Isomers of one complex are taken to interconvert freely.", "structures": "The lowest few forms of each molecule and the lowest path's saddles were relaxed in ωB97X-D3(BJ), in def2-TZVP with def2-SVP on C and H. So were that path's intermediates, and the reactants' complex and the deepest one where the potential binds them by over 34 kJ/mol, in one whole spin. That functional also gave the harmonic vibrations (by finite differences), the dipoles, the Mayer bond orders and the Hirshfeld charges, whose free atoms are spherical, spin-restricted Hartree–Fock ones.", "energies": "Single points on those structures in def2-TZVPD, with no counterpoise correction. ωB97M-V is the main method, and each molecule has the spin that is lowest in it. Open shells are unrestricted, and so is a singlet saddle, pair's complex or molecule with a partly filled d shell, where ωB97X-D3(BJ) finds that lower. Those states were tested for stability only in that functional, from which the others start. The d⁰ molecules of Cr, Ru and Os were tested too, unless a doubt says otherwise, but are taken as open shells only where all four functionals prefer that by 8 kJ/mol or more, since exact exchange favours it. Other singlet molecules are restricted and untested. r²SCAN has no exact exchange, and usually puts barriers too low. Spin–orbit coupling is left out, but for the levels of free O, OH and halogen atoms, which are from separate first-order PBE0 runs in our DFT code.", "thermal_terms": "Ideal gases at 1 bar, of rigid rotors with unscaled harmonic vibrations, each in one conformer. The entropy of modes under about 100 cm⁻¹ is damped by Grimme's formula. All the methods share these terms.", "rates": "Transition-state theory from the free reactants over each saddle, with Eckart's tunnelling. That is in series with their meeting, as hard spheres 5 Å across, and with the products' parting, by detailed balance with such a meeting (or for a single product, with its falling apart at kT/h). They're forward rates, in the limit of high pressure, with any complex in a steady state. An error of 10 kJ/mol changes one eightfold at 300 °C. The shared entropies' error can be tenfold too, and isn't in the spread."}, "known_errors": ["Against measurements on small molecules, ωB97M-V missed three of our five marks. Its reaction enthalpies are off by 7 kJ/mol on average (8%) in 27 cases with no transition metal, which passed, and by 20 (24%) in 14 with one, which missed. Its 16 rates of abstraction are off threefold on average, which passed. Its 12 other rates are off twentyfold, and their changes between like cases by 106%, which missed. The worst are its only two of transition metals: Ti(NMe2)4 with NH3 is ten million times too slow, for no known reason, and Fe(CO)4 with H2, which changes spin, 20,000 times too fast. Its 20 activation energies are off by 7 kJ/mol (42%), which missed. In that order CCSD(T), which lacks that Ti case, is off by 6%, 16%, elevenfold, eightfold and 21%. Four more cases have no calculated rate. Nearly all the rates are of silanes and germanes, and none is of Mo, W, Ru, Rh or Ir, nor of an exchange between centres, a silylation, an addition to an oxo or a transfer of O.", "In 47 random cases with a rate, most of them small, a separate search from other random starts gave one over ten times higher in 1 (2%), by 300,000 times, and over ten times lower in 2.", "DFT refines only the potential's lowest saddle for a stage, unless that fails. ", "No site's model was checked against a measurement on a surface. So a small difference between two sites may be chance."], "molecules": {"Ru(EtCp)(dmpd)": {"spin": "singlet", "reacting_bonds": ["Ru–C 2.13 Å, order 0.51; summed over that group's 5 donor atoms, 2.96"], "charges_e": ["Ru +0.34"], "dipole_D": 1.03, "symmetry_number": 1}, "Si(NH2)4": {"spin": "singlet", "reacting_bonds": ["H–N 1.01 Å, order 0.95"], "dipole_D": 0.01, "symmetry_number": 4}, "Ru(NHSi(NH2)3)(EtCp)": {"spin": "singlet", "reacting_bonds": ["Ru–N 1.97 Å, order 0.65"], "charges_e": ["Ru +0.30"], "dipole_D": 2.14, "symmetry_number": 1}, "Hdmpd": {"spin": "singlet", "reacting_bonds": ["H–C 1.10 Å, order 0.96"], "dipole_D": 0.53, "symmetry_number": 1}}, "reaction_enthalpy_at_298_K_kJ_mol": {"ωB97M-V": 122.5, "PW6B95-D3(BJ)": 119.9, "PBE0-D3(BJ)": 126.4, "r²SCAN-D4": 126.1, "range": "6.5 kJ/mol, 5% of their mean size", "signs": "agree"}, "of_which_zero_point_kJ_mol": -4.1, "reaction_entropy_at_298_K_J_mol_K": 58.5, "ωB97M-V_reaction_free_energy_at_1_bar_kJ_mol": {"100 °C": 101.5, "200 °C": 97.1, "300 °C": 93.0, "400 °C": 89.1}, "paths": [{"whole_spin": "singlet", "tries": 224, "path": "The lowest found. A lower one may exist.", "stages": [{"saddle_between": "the reactants' complex and the products' complex, by descents on the potential, whose saddle is like this one", "imaginary_mode_cm-1": "1351i", "enthalpy_over_the_free_reactants_at_298_K_kJ_mol": {"ωB97M-V": 107.0, "PW6B95-D3(BJ)": 99.7, "PBE0-D3(BJ)": 86.5, "r²SCAN-D4": 73.0, "range": "34.0 kJ/mol, 37% of their mean size", "signs": "agree"}, "of_which_zero_point_kJ_mol": -9.0, "entropy_at_298_K_J_mol_K": -186.5, "parting": ["Ru–C 2.11 Å, order 0.55; summed over that group's 5 donor atoms, 1.93", "H–N 1.39 Å, order 0.34"], "forming": ["Ru–N 2.09 Å, order 0.52", "H–C 1.32 Å, order 0.62"], "charge_on_the_first_reactants_atoms_e": 0.09, "structure_Å": "Ru 0.00 0.00 0.00; C -0.91 -1.62 1.06; H -0.74 -2.65 0.72; H -1.96 -1.39 1.25; C 0.14 -1.04 1.83; C 1.36 -1.87 2.19; H 1.17 -2.39 3.14; H 2.26 -1.24 2.32; H 1.57 -2.63 1.43; C 0.11 0.34 2.26; H 1.10 0.74 2.53; C -0.96 1.22 2.49; C -2.35 0.92 2.40; H -3.02 1.70 2.78; H -2.65 -0.10 2.67; C -0.60 2.66 2.79; H -0.72 2.85 3.88; H -1.27 3.35 2.27; H 0.44 2.90 2.52; C -1.03 -2.43 -2.62; H -0.25 -3.17 -2.43; H -1.70 -2.84 -3.40; H -1.61 -2.31 -1.69; C -0.45 -1.08 -3.06; H -1.27 -0.37 -3.26; H 0.10 -1.21 -4.01; C 0.46 -0.45 -2.04; C 0.67 0.97 -1.87; H 0.12 1.76 -2.36; C 1.69 1.18 -0.90; H 2.04 2.14 -0.55; C 2.14 -0.11 -0.45; H 2.92 -0.29 0.28; C 1.40 -1.11 -1.17; H 1.52 -2.18 -1.06; N -2.65 2.09 -2.79; H -1.88 2.31 -3.40; H -3.39 1.61 -3.27; Si -2.50 2.06 -1.08; N -1.32 3.25 -0.69; H -0.63 3.04 0.01; H -1.52 4.24 -0.75; N -4.14 2.29 -0.58; H -4.71 2.99 -1.02; H -4.39 2.15 0.39; N -1.98 0.64 -0.24; H -2.57 -0.15 -0.48; H -2.36 0.87 1.07"}], "lowest_complexes_found": [{"what": "the products' complex", "enthalpy_over_the_free_reactants_at_298_K_kJ_mol": {"ωB97M-V": 63.6, "PW6B95-D3(BJ)": 65.0, "PBE0-D3(BJ)": 62.7, "r²SCAN-D4": 54.3, "range": "10.7 kJ/mol, 17% of their mean size", "signs": "agree"}, "entropy_at_298_K_J_mol_K": -181.0, "parting": ["Ru–C 2.13 Å, order 0.56; summed over that group's 5 donor atoms, 2.43", "H–N 2.60 Å, order 0.00"], "forming": ["Ru–N 2.08 Å, order 0.62", "H–C 1.10 Å, order 0.96"], "charge_on_the_first_reactants_atoms_e": 0.29}]}], "rates": {"°C": [100, 200, 300, 400], "log10_rate_constant_cm3_per_molecule_and_s": {"ωB97M-V": [-31.3, -28.0, -25.9, -24.4], "PW6B95-D3(BJ)": [-30.2, -27.2, -25.2, -23.8], "PBE0-D3(BJ)": [-28.4, -25.8, -24.0, -22.8], "r²SCAN-D4": [-26.5, -24.3, -22.8, -21.7], "range": [4.8, 3.7, 3.1, 2.7]}, "ωB97M-V_log10_chance_per_collision": [-21.7, -18.5, -16.4, -14.9], "ωB97M-V_limited_at_300_°C_by": "a saddle", "ωB97M-V_tunnelling_factor_at_the_highest_saddle": [1.0, 1.0, 1.0, 1.0]}, "doubts": ["Some of these results are doubtful; see the notes after them."], "notes_on_the_results": {"doubts": ["In the product the new group has bent back and binds the metal again (Ru–N 2.21 Å, order 0.38), which lowers its enthalpy and entropy. A surface may not allow that, unless it's by a neighbouring group of the site itself."]}, "run_times": ["search over shapes, conformers and spins, with the learned potential OrbMol-v2, 2 runs (29 to 35 atoms): 110 to 311 s each on 16 vCPUs (AMD EPYC, Intel Xeon).", "ωB97X-D3(BJ) relaxations and vibrations, and single points in four functionals, in PySCF, 2 runs (29 to 35 atoms): 7,988 to 8,968 s each on 16 vCPUs (AMD EPYC).", "search over shapes, conformers and spins, with the learned potential OrbMol-v2, 2 runs (13 to 19 atoms): 44 to 59 s each on 4 vCPUs (AMD EPYC).", "ωB97X-D3(BJ) relaxations and vibrations, and single points in four functionals, in PySCF, 2 runs (13 to 19 atoms): 249 to 554 s each on 8 vCPUs (AMD EPYC).", "search for a reaction's path, with the learned potential OrbMol-v2 (48 atoms): 4,171 s on 16 vCPUs (AMD EPYC).", "ωB97X-D3(BJ) saddle search and vibrations, and single points in four functionals, in PySCF (48 atoms): 14,115 s on 32 vCPUs (AMD EPYC).", "ωB97X-D3(BJ) relaxation of a complex, its vibrations, and single points in four functionals, in PySCF (48 atoms): 15,113 s on 32 vCPUs (AMD EPYC).", "search for a reaction's path, with the learned potential OrbMol-v2 (48 atoms): 2,626 s on 32 vCPUs (AMD EPYC).", "search for forms with a further donor on the metal, with the learned potential OrbMol-v2 (29 atoms): 37 s on 8 vCPUs (Intel Xeon)."]}